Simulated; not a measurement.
{"film": "amorphous In–Ga–Zn oxide (In:Ga:Zn = 2:1:3)", "defect": "an added N₂ molecule", "method": "Plane-wave PAW DFT in our DFT code, at the one k-point (¼, ¼, ¼) and at the film's own fixed lattice. r²SCAN found the structures, with the middle of a smooth cutoff at 330 eV in the searches and then at 540 eV. HSE06, DD-PBE0 and HISS are single points at those structures, at 510 eV. DD-PBE0 has 1/ε∞ = 0.26 of exact exchange, by the film's calculated ε∞, and HISS is a double range-separated hybrid. An even number of electrons was relaxed without spin, and then tested for a lower magnetic state in r²SCAN, but not in the hybrids. \"HSE06, relaxed\" is no single point, but has each structure converged again in HSE06. At each charge DFT relaxed starting structures about the site. Where a first round of those gave a form of the wanted sort, with an even number of electrons, a learned potential proposed more. The lowest form of that sort was taken, which needn't be the lowest in the cell. Where hops were searched, it then settled, step by step, into any lower minimum that it reaches with its charge kept, either over less than 0.2 eV or, if that minimum is no hop away, by a way no higher than its lowest hop. The film wasn't annealed about it. Only whole, neutral N₂ was searched. The first starts lay within about 3.5 Å of the chosen O, and were followed wherever they relaxed to. No dispersion correction was added, which would lower a molecule's energy in the film. Its turning and rattling are treated as harmonic vibrations, which is crude in a wide void. A formation energy counts from the free molecule at rest. A site that has no such form, as one that traps nothing, has no value. Two sites that lead to one form count once. Each quantity is over the sites that have it in all the methods shown, if there are at least four, and a method that lacks over a fifth of its sites isn't shown. Any groups are by the metals about the defect's anion, or for a level or a filling about the O that was taken out.", "film's_making": "The film is modelled by 7 cubic, periodic and stoichiometric cells of 162 atoms, with no surface and no hydrogen of their own. A learned potential cooled each from a melt, at 10 K/ps from 1,900 to 700 K, at no pressure. 3 more of this film's cells were dropped for beginning to crystallise. r²SCAN relaxed the cells to zero pressure, though a cube keeps a shear stress of about 1 GPa, and aged them: it put a vacancy (neutral, and +2) or a proton at each O, or a hydride beside each metal atom, relaxed, undid that and relaxed again, and kept any form that was over 0.04 eV lower with no O–O or metal–metal bond. A wider search can still find lower ones. A sputtered or ALD film isn't made so, and its structure may differ.", "known_errors": {"levels": "At 30 sites of ten such defects in three compositions, r²SCAN's search was repeated with up to twice the starts and other random shakes. Of their 55 forms, 51 kept their energy within 0.05 eV. The other four differed by 0.3 to 0.5 eV (20 to 35% of r²SCAN's mean gap), two each way, so a search can miss a lower form. In cells four times as large, relaxed again in r²SCAN at the lower cutoff and with no new search, 55 formation energies moved by 0.13 eV, and 39 levels by 0.12 (root mean squares; both about 9% of that gap). Those of charged added O, of two holes and of two trapped electrons moved by up to 0.5. At the same structures, 16 r²SCAN levels differed in VASP by 0.04 eV, and 47 formation energies by 0.08 (root mean squares; 3 and 6% of that gap)."}, "lab_check": {"levels": "No energy or level of this defect in an amorphous film was compared with a measurement, so those and their trends with composition are unchecked."}, "density_g/cm³": 6.06, "sites": "7 in 7 cells, each an O that was chosen beside its cell's widest void", "of_which_had_their_hops_searched,_and_so_could_settle_lower": 7, "mean_gap_eV": {"r²SCAN": 1.09, "HSE06": 2.19, "DD-PBE0": 2.98, "HISS": 3.1, "HSE06, relaxed": 2.25}, "the formation energy at charge 0, in eV": {"sites": 7, "mean": {"r²SCAN": 1.39, "HSE06": 1.81, "DD-PBE0": 1.79, "HISS": 1.69, "HSE06, relaxed": 1.81}, "standard_deviation": {"r²SCAN": 0.58, "HSE06": 0.58, "DD-PBE0": 0.58, "HISS": 0.56, "HSE06, relaxed": 0.57}, "least": {"r²SCAN": 0.54, "HSE06": 0.91, "DD-PBE0": 0.89, "HISS": 0.8, "HSE06, relaxed": 0.91}, "most": {"r²SCAN": 2.36, "HSE06": 2.74, "DD-PBE0": 2.71, "HISS": 2.56, "HSE06, relaxed": 2.72}}}